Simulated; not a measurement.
{"material": "I4₁/a CaMoO₄(001) on Fd-3m C(100)", "family": "junctions of semiconductors and insulators", "design": {"substrate": "C", "film": "CaMoO4", "fit": 1}, "method": "One abrupt interface between two stoichiometric slabs in vacuum, at 0 K, with the film strained to the substrate. Indices are on the axes of each space group's standard setting. Each crystal was relaxed beforehand in r²SCAN+rVV10 in VASP. The learned potential PET-MAD ranked its faces and endings, and with D3 chose the arrangement, and but for magnetic metals and some other magnets set the film's thinning and inner displacements and each slab's far face, which DFT holds as they are. r²SCAN+rVV10 in our DFT code (PAW, 480 eV, dipole correction) relaxed up to 6 Å on each side of the interface, and the same atoms of each slab alone, for up to three pairs of endings. The values are those of the pair with the highest work of separation less the cost of its two cuts, which is the potential's less what the bare slabs gain in DFT. Band edges are those of the unstrained bulk crystals in HSE06, plus any spin–orbit shift from r²SCAN in VASP, lined up by the atoms' potentials in each slab's middle, and followed to the interface along any field there.", "check_against_measurements": {"summary": "The valence offsets were compared with published measurements on 103 pairs, whatever face was measured, and the conduction offsets on 40, many of them derived from measured gaps. They were 0.91 and 0.93 eV off (root mean square). Half of the valence offsets were within 0.38 eV, but 19 missed by over 1 eV, and the worst by 3.9 eV. Sorted afterwards, those with a face that is said to be made neutral by a partly filled plane, or with a warning of a field, did no better than predicting no change, and those with a gap of over 6 eV were about 1.2 eV off. The work and the dipole are unchecked. About a fifth of the library was added after this comparison: most of its magnets, ordered alloys and semimetals, every crystal of over 24 atoms, and those with Pr, Nd or a noble gas.", "properties": {"valence offset": {"bar": "missed, with a mean error in a change of 0.92 eV, against a bar of 0.35 and 1.76 for predicting no change", "least_change_taken_as_resolved": "0.95 eV"}, "conduction offset": {"bar": "missed, with a mean error in a change of 0.70 eV, against a bar of 0.35 and 1.42 for predicting no change", "least_change_taken_as_resolved": "0.95 eV"}}}, "known_limit": "Our DFT code often warns that a k-mesh, which is shifted off Γ, lacks the crystal's symmetry. For 107 bulk crystals with that warning, the HSE06 gaps were within 0.1 eV of VASP's. Its effect on the slabs is untested.", "warnings": ["Nothing tests how far the two crystals would react in time, or whether this interface could be grown. Other faces, endings or oxygen contents can give very different values."], "caution": "Some of these results are doubtful; see the notes after them.", "substrate": {"formula": "C", "space_group": "Fd-3m", "lattice_lengths_A": [3.559, 3.559, 3.559], "face": "(100)", "cells_in_the_ending": 1, "outer_planes_before_relaxing": "C, C at 0.9 Å, C at 1.8 Å, C at 2.7 Å", "hse06_gap_eV": 5.3, "r2scan_rvv10_gap_without_spin_orbit_coupling_eV": 4.34, "spin_orbit_coupling_included": false, "bare_ionisation_energy_eV": 6.67, "bare_electron_affinity_eV": 1.37}, "film": {"formula": "CaMoO4", "space_group": "I4_1/a", "lattice_lengths_A": [5.209, 5.209, 11.305], "face": "(001)", "cells_in_the_ending": 1, "outer_planes_before_relaxing": "O₂, CaMo at 1.0 Å, O₂ at 1.9 Å, O₂ at 2.8 Å", "on_the_relaxed_bare_face": "each element's outermost atom lies at a depth of 0.0 Å for O, 1.0 Å for Mo and 1.0 Å for Ca", "note": "The lattice lengths are the unstrained crystal's, and the bare levels the strained film's.", "hse06_gap_eV": 4.82, "r2scan_rvv10_gap_without_spin_orbit_coupling_eV": 3.75, "spin_orbit_coupling_included": true, "bare_ionisation_energy_eV": 8.55, "bare_electron_affinity_eV": 3.73}, "fit": "1 cell of CaMoO₄(001) on 4 of C(100), with [010] along [011], in 25.3 Å² and 114 atoms; the film is strained by −3.4% and −3.4% in the plane and +2.8% along its normal", "values": {"valence_offset_eV": -3.42, "conduction_offset_eV": -3.91, "work_of_separation_J_per_m2": 1.43, "shortest_distance_across_A": 1.42, "interface_dipole_eV": -1.55, "alignment": "staggered (type II), with the lower conduction edge in CaMoO₄ and the higher valence edge in C"}, "standard_errors": {}, "definitions": {"valence_offset_eV": "The film's valence edge less the substrate's.", "conduction_offset_eV": "The film's conduction edge less the substrate's.", "work_of_separation_J_per_m2": "The energy to part the interface into two relaxed slabs, with the film still strained.", "shortest_distance_across_A": "The shortest distance between an atom of the substrate and one of the film.", "interface_dipole_eV": "How far joining raises the film's levels against the substrate's, from where a common vacuum level puts them."}, "search": ["the learned potential PET-MAD, with D3's dispersion, relaxed 32 placings, and has a work of separation of 1.28 J/m² for this one", "C ends, before relaxing and in one cell of its face, in C, C at 0.9 Å, C at 1.8 Å, C at 2.7 Å", "CaMoO₄ ends, before relaxing and in one cell of its face, in O₂, CaMo at 1.0 Å, O₂ at 1.9 Å, O₂ at 2.8 Å", "the far face of C, away from the interface, is capped with hydrogen, which the count of atoms includes"], "other_endings": [], "bonding": "shortest distance across 1.42 Å (O–C, the film's atom first); contacts within 1.17 times their covalent radii and 0.7 Å of both atoms' shortest: O–C 7.9 per nm² at 1.42–1.45 Å, Mo–C 3.9 per nm² at 2.29 Å, Ca–C 3.9 per nm² at 2.64 Å", "structure": {"cell_A": [[5.033, 0.0, 0.0], [0.0, 5.033, 0.0], [0.0, 0.0, 48.0]], "symbols": "C C C C C C C C C C C C C C C C H H C C C C C C C C C C C C C C C C H H C C C C C C C C C C C C C C C C H H C C C C C C C C C C C C C C C C H H O O Ca Mo O O O O Ca Mo O O O O Ca Mo O O O O Ca Mo O O O O Ca Mo O O O O Ca Mo O O O O Ca Mo O O", "substrate_atoms": 72, "positions_from_the_learned_potential_A": [[0.15, 1.26, 7.53], [5.03, 0.0, 8.37], [1.26, 0.0, 9.27], [1.26, 1.26, 10.15], [5.03, 1.26, 11.04], [0.0, 0.0, 11.92], [1.26, 0.0, 12.81], [1.26, 1.26, 13.7], [0.0, 1.26, 14.59], [0.0, 0.0, 15.48], [1.26, 0.0, 16.37], [1.25, 1.26, 17.26], [0.0, 1.26, 18.2], [5.03, 5.03, 19.12], [1.33, 5.02, 19.94], [1.73, 1.27, 20.7], [4.79, 1.26, 6.51], [1.15, 1.26, 7.28], [0.15, 3.78, 7.53], [5.03, 2.52, 8.37], [1.26, 2.52, 9.27], [1.26, 3.77, 10.15], [5.03, 3.77, 11.04], [0.0, 2.52, 11.92], [1.26, 2.52, 12.81], [1.26, 3.77, 13.7], [0.0, 3.77, 14.59], [0.0, 2.52, 15.48], [1.26, 2.52, 16.37], [1.25, 3.77, 17.26], [5.03, 3.77, 18.2], [0.0, 2.52, 19.14], [1.35, 2.54, 19.95], [1.7, 3.79, 20.76], [4.79, 3.78, 6.51], [1.15, 3.77, 7.28], [2.66, 1.26, 7.53], [2.51, 0.0, 8.37], [3.77, 0.0, 9.27], [3.78, 1.26, 10.15], [2.52, 1.26, 11.04], [2.52, 0.0, 11.92], [3.77, 0.0, 12.81], [3.77, 1.26, 13.7], [2.52, 1.26, 14.59], [2.52, 0.0, 15.48], [3.77, 0.0, 16.37], [3.78, 1.26, 17.26], [2.52, 1.26, 18.1], [2.51, 0.0, 18.93], [3.67, 0.0, 19.9], [3.3, 1.21, 20.75], [2.27, 1.26, 6.51], [3.67, 1.26, 7.28], [2.66, 3.78, 7.53], [2.51, 2.52, 8.37], [3.77, 2.52, 9.27], [3.78, 3.77, 10.15], [2.52, 3.77, 11.04], [2.52, 2.52, 11.92], [3.77, 2.52, 12.81], [3.77, 3.77, 13.7], [2.52, 3.77, 14.59], [2.52, 2.52, 15.48], [3.77, 2.52, 16.37], [3.78, 3.77, 17.26], [2.51, 3.77, 18.1], [2.52, 2.52, 18.95], [3.7, 2.5, 19.97], [3.28, 3.79, 20.71], [2.27, 3.78, 6.51], [3.67, 3.77, 7.28], [4.38, 2.26, 41.48], [1.7, 3.97, 41.49], [3.04, 0.6, 40.45], [0.53, 3.12, 40.5], [4.71, 4.38, 39.56], [1.38, 1.85, 39.56], [3.86, 1.88, 38.57], [2.23, 4.35, 38.57], [0.53, 0.6, 37.62], [3.05, 3.12, 37.6], [4.29, 3.91, 36.63], [1.81, 2.31, 36.62], [1.82, 4.82, 35.68], [4.28, 1.41, 35.67], [0.53, 3.12, 34.69], [3.05, 0.6, 34.69], [2.24, 1.83, 33.7], [3.86, 4.41, 33.7], [1.34, 4.41, 32.77], [4.75, 1.83, 32.77], [3.05, 3.12, 31.78], [0.53, 0.6, 31.78], [1.76, 1.41, 30.8], [4.34, 4.82, 30.79], [4.34, 2.3, 29.87], [1.76, 3.92, 29.86], [3.05, 0.6, 28.88], [0.53, 3.12, 28.88], [4.75, 4.35, 27.89], [1.34, 1.89, 27.89], [3.84, 1.86, 26.88], [2.25, 4.38, 26.95], [0.53, 0.57, 25.99], [3.02, 3.13, 25.97], [4.24, 3.92, 24.95], [1.75, 2.33, 25.03], [1.76, 4.84, 24.03], [4.15, 1.39, 23.76], [0.59, 3.11, 23.15], [3.01, 0.42, 22.89], [1.39, 1.26, 22.07], [3.83, 3.96, 22.05]], "relaxed_positions_A": [[0.15, 1.26, 7.53], [5.03, 0.0, 8.37], [1.26, 0.0, 9.27], [1.26, 1.26, 10.15], [5.03, 1.26, 11.04], [0.0, 0.0, 11.92], [1.26, 0.0, 12.81], [1.26, 1.26, 13.7], [0.0, 1.26, 14.59], [0.0, 0.0, 15.48], [1.26, 0.0, 16.37], [1.25, 1.26, 17.26], [0.0, 1.26, 18.21], [5.03, 5.03, 19.13], [1.34, 5.02, 19.94], [1.72, 1.27, 20.71], [4.79, 1.26, 6.51], [1.15, 1.26, 7.28], [0.15, 3.78, 7.53], [5.03, 2.52, 8.37], [1.26, 2.52, 9.27], [1.26, 3.77, 10.15], [5.03, 3.77, 11.04], [0.0, 2.52, 11.92], [1.26, 2.52, 12.81], [1.26, 3.77, 13.7], [0.0, 3.77, 14.59], [0.0, 2.52, 15.48], [1.26, 2.52, 16.37], [1.25, 3.77, 17.26], [5.03, 3.77, 18.21], [0.01, 2.52, 19.15], [1.35, 2.54, 19.96], [1.7, 3.8, 20.81], [4.79, 3.78, 6.51], [1.15, 3.77, 7.28], [2.66, 1.26, 7.53], [2.51, 0.0, 8.37], [3.77, 0.0, 9.27], [3.78, 1.26, 10.15], [2.52, 1.26, 11.04], [2.52, 0.0, 11.92], [3.77, 0.0, 12.81], [3.77, 1.26, 13.7], [2.52, 1.26, 14.59], [2.52, 0.0, 15.48], [3.77, 0.0, 16.37], [3.79, 1.26, 17.26], [2.52, 1.26, 18.1], [2.5, 0.0, 18.93], [3.68, -0.01, 19.9], [3.3, 1.21, 20.76], [2.27, 1.26, 6.51], [3.67, 1.26, 7.28], [2.66, 3.78, 7.53], [2.51, 2.52, 8.37], [3.77, 2.52, 9.27], [3.78, 3.77, 10.15], [2.52, 3.77, 11.04], [2.52, 2.52, 11.92], [3.77, 2.52, 12.81], [3.77, 3.77, 13.7], [2.52, 3.77, 14.59], [2.52, 2.52, 15.48], [3.77, 2.52, 16.37], [3.79, 3.77, 17.26], [2.51, 3.77, 18.1], [2.52, 2.52, 18.96], [3.7, 2.5, 19.98], [3.3, 3.79, 20.72], [2.27, 3.78, 6.51], [3.67, 3.77, 7.28], [4.33, 2.28, 41.42], [1.64, 3.99, 41.42], [2.99, 0.62, 40.39], [0.48, 3.13, 40.44], [4.66, 4.4, 39.5], [1.33, 1.87, 39.5], [3.81, 1.9, 38.5], [2.18, 4.37, 38.5], [0.48, 0.62, 37.55], [3.0, 3.13, 37.53], [4.24, 3.93, 36.56], [1.76, 2.33, 36.56], [1.77, 4.84, 35.61], [4.23, 1.42, 35.61], [0.48, 3.14, 34.62], [3.0, 0.62, 34.62], [2.19, 1.85, 33.64], [3.81, 4.43, 33.63], [1.29, 4.43, 32.71], [4.7, 1.85, 32.7], [3.0, 3.13, 31.72], [0.48, 0.62, 31.72], [1.71, 1.42, 30.73], [4.29, 4.84, 30.73], [4.29, 2.32, 29.8], [1.71, 3.94, 29.8], [3.0, 0.62, 28.81], [0.48, 3.13, 28.81], [4.7, 4.36, 27.83], [1.29, 1.91, 27.82], [3.8, 1.88, 26.87], [2.2, 4.4, 26.91], [0.47, 0.59, 25.9], [2.97, 3.14, 25.93], [4.22, 3.9, 24.92], [1.71, 2.33, 25.0], [1.75, 4.82, 24.04], [4.11, 1.37, 23.8], [0.58, 3.1, 23.1], [2.99, 0.4, 22.88], [1.41, 1.27, 22.09], [3.87, 3.98, 22.04]], "largest_force_eV_per_A": 0.141}, "notes_on_the_results": {"warnings": ["Alone, the slab of C has states deep in its gap, as a face that isn't fully reconstructed does. Its bare levels, the dipole and the work may therefore be far from a real surface's, and so may the line-up where the crystals hardly bond.", "In the slab of CaMoO₄, the elements' potentials have shifted from the bulk's by amounts that differ by 0.36 eV, and their mean places its edges."]}, "run_times": ["structure search with the learned potential PET-MAD and D3 (114 atoms): 477 s on 16 vCPUs (AMD EPYC).", "r²SCAN+rVV10 potentials and edges of a bulk crystal in our DFT code, 2 runs (2 to 12 atoms): 6 to 7 s each on 16 vCPUs (AMD EPYC).", "HSE06 band edges of a bulk crystal in our DFT code, 2 runs (2 to 12 atoms): 4 to 10 s each on 16 vCPUs (AMD EPYC).", "r²SCAN+rVV10 relaxation of a slab in our DFT code, 5 runs (42 to 114 atoms): 56 to 582 s each on 16 vCPUs (AMD EPYC, Intel Xeon).", "r²SCAN+rVV10 single point of a slab in our DFT code, 3 runs (42 to 114 atoms): 10 to 113 s each on 16 vCPUs (AMD EPYC, Intel Xeon)."]}